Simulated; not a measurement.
{"formula": "SrMg3TiN4", "space_group": "I4_1/a", "property": "band gap", "method": {"name": "HSE06, without phonons or spin–orbit coupling, but for the values that name the coupling", "program": "dft", "known_error": "In our tests on 150 semiconductors to which it gave 1 to 4 eV, HSE06 missed the measured gap by 0.3 eV on average, and was up to about 1 eV too narrow in ionic ones."}, "notes": ["HSE06's band edges were sought on its k-mesh, at points where the ground state's bands lie at or near their edges, and where its own levels pointed to a narrower gap. So a place that symmetry doesn't fix is usually taken from those bands, and is only rough.", "Coordinates of k are in the reciprocal axes of the conventional cell."], "values": {"band_gap_eV": 3.6, "gap_type": "indirect", "valence_top_at": "near k = (0.04, 0.06, 0.92)", "conduction_bottom_at": "Γ", "least_direct_gap_eV": 3.79, "least_direct_gap_at": "near k = (0, 0, 0.5)", "band_gap_with_spin_orbit_eV": 3.6}, "structure": {"origin_choice": 2, "cell": {"a": 11.845, "c": 13.731}, "sites": [["Sr", "16f", 0.2446, 0.0042, 0.3155], ["Mg", "16f", 0.0158, 0.4021, 0.8177], ["Mg", "16f", 0.023, 0.4083, 0.5596], ["Mg", "16f", 0.0237, 0.4078, 0.0626], ["Ti", "16f", 0.0273, 0.4205, 0.31], ["N", "16f", 0.0631, 0.0862, 0.4276], ["N", "16f", 0.0657, 0.0787, 0.1943], ["N", "16f", 0.0758, 0.0759, 0.6864], ["N", "16f", 0.0848, 0.0837, 0.9422]], "relaxed_in": "r²SCAN", "starting_structure": "a guess, made by putting other elements into another crystal's structure, and relaxing or resizing it with learned potentials"}, "ground_state": {"method": "r²SCAN", "program": "dft", "energy_above_hull_meV_per_atom": 0, "band_gap_eV": 3.06, "magnetic_order": "none"}, "notes_on_the_results": {"notes": ["Spin–orbit coupling doesn't change the gap in r²SCAN on this structure, and so is taken not to change HSE06's."]}, "run_times": {"this_property": ["HSE06 single point with band energies (72 atoms, 2×2×2 k-mesh, bands at 3 k-points): 57 s on 32 vCPUs (Intel Xeon).", "r²SCAN+SOC single point with band energies (72 atoms, 16 k-points, with a search for the band edges over many further k-points): 82 s on 16 vCPUs (Intel Xeon).", "Together these used 52 vCPU-minutes.", "Of these, the runs added for a study of the band edges with spin–orbit coupling (methods run: r²SCAN+SOC) used 22 vCPU-minutes.", "A calculation may also rest on runs that weren't added for it."]}}